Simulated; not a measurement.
{"formula": "LaTiF7", "space_group": "P2_1/c", "property": "surface energy and band edges", "of": {"face": "(0 0 1)", "termination": "F, with 2 F (out of TiF2) at 0.34 Å, Ti (out of TiF2) at 1.29 Å and 2 F at 2.25 Å beneath it as cut"}, "method": {"name": "r²SCAN on a slab", "program": "dft"}, "notes": ["The cut isn't flat, but goes round some atoms.", "The cut breaks 11.7 La–F (2.44 to 2.51 Å) bonds per nm², for the two new faces together.", "The slab is bare and stoichiometric. A learned potential (PET-OMat) chose its cut and starting positions, from which r²SCAN relaxed it, with its middle held.", "The remaining notes are on the crystal's structure and ground state.", "The gap of a halide in r²SCAN is typically 25 to 35% too narrow, by our tests."], "caution": "Some of these results are doubtful; see the notes after them.", "values": {"surface_energy_J_per_m2": null, "ionisation_energy_eV": null, "electron_affinity_eV": null}, "structure": {"cell": {"a": 9.221, "b": 5.577, "c": 12.375, "beta": 118.7}, "sites": [["La", "4e", 0.1891, 0.2399, 0.2631], ["Ti", "4e", 0.2763, 0.7445, 0.0426], ["F", "4e", 0.039, 0.6167, 0.7259], ["F", "4e", 0.046, 0.7352, 0.9504], ["F", "4e", 0.2632, 0.5534, 0.163], ["F", "4e", 0.2692, 0.0152, 0.1287], ["F", "4e", 0.2875, 0.5616, 0.4241], ["F", "4e", 0.2851, 0.0332, 0.4598], ["F", "4e", 0.4932, 0.2359, 0.3655]], "relaxed_in": "r²SCAN", "starting_structure": "a guess, made by putting other elements into another crystal's structure, and relaxing or resizing it with learned potentials", "slab": {"atoms": 72, "thickness_A": 21.7, "surface_cell": {"a": 5.58, "b": 9.22, "gamma": 90.0}}}, "ground_state": {"method": "r²SCAN", "program": "dft", "energy_above_hull_meV_per_atom": 0, "magnetic_order": "none"}, "notes_on_the_results": {"notes": ["More than 3.5 Å below the face, neighbouring atoms move 0.5 Å against each other as the slab relaxes, so it may no longer be a piece of this crystal. So its figures are unreliable, and none is given as a value."], "on_the_method": {"known_error": "None applies, since it gives no value."}}, "run_times": {"this_property": ["The learned potential PET-OMat, first guess at the structure, which DFT may not use (36 atoms): 10 s on 4 vCPUs (Intel Xeon).", "The learned potential PET-OMat, screening and relaxations of candidate slabs, 4 runs: from 3.5 min (at most 128 atoms, 1 face) to 12 min (at most 128 atoms, 12 faces) on 16 vCPUs (AMD EPYC), summing to 27 min.", "r²SCAN relaxation in a fixed cell, 6 runs (6 k-points, cell with vacuum): from 31 s (36 atoms, 8 steps) to 2.6 min (72 atoms, 14 steps) on 16 vCPUs (Intel Xeon), summing to 8.3 min.", "r²SCAN single point, 9 runs: from 16 s (36 atoms, 36 k-points) to 78 s (72 atoms, 12 k-points, cell with vacuum) on 16 vCPUs (Intel Xeon), summing to 6.2 min.", "r²SCAN single point, 2 runs (36 atoms, 24 k-points): 25 to 47 s each on 4 vCPUs (Intel Xeon).", "r²SCAN single point with band energies, 3 runs (cell with vacuum): from 1.9 min (72 atoms, 12 k-points, bands at 22 k-points) to 3.1 min (108 atoms, 8 k-points, bands at 22 k-points) on 16 vCPUs (Intel Xeon), summing to 7.0 min.", "r²SCAN single point with band energies, 2 runs (36 atoms, bands at 1 k-point): 21 s (12 k-points) and 36 s (18 k-points) on 4 vCPUs (Intel Xeon).", "HSE06 single point with band energies (36 atoms, 12 k-points, bands at 1 k-point): 38 s on 16 vCPUs (Intel Xeon).", "HSE06 single point, 2 runs (72 atoms, cell with vacuum): 2.3 min (3 k-points) and 3.2 min (6 k-points) on 16 vCPUs (Intel Xeon).", "Together these used 15 vCPU-hours.", "These runs were for 3 cuts of its faces together."]}}